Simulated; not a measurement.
{"formula": "La3(BO3)S3", "space_group": "P-1", "property": "band gap", "method": {"name": "HSE06, without phonons or spin–orbit coupling, but for the values that name the coupling", "program": "dft", "known_error": "In our tests on 150 semiconductors to which it gave 1 to 4 eV, HSE06 missed the measured gap by 0.3 eV on average, and was up to about 1 eV too narrow in ionic ones."}, "notes": ["Coordinates of k are in the reciprocal axes of the conventional cell."], "values": {"band_gap_eV": 2.5, "gap_type": "indirect, but nearly direct", "valence_top_at": "Γ", "conduction_bottom_at": "zone-boundary point k = (0, 0, 0.5)", "least_direct_gap_eV": 2.52, "least_direct_gap_at": "Γ", "band_gap_with_spin_orbit_eV": 2.49}, "structure": {"cell": {"a": 4.195, "b": 7.921, "c": 11.562, "alpha": 90.95, "beta": 91.5, "gamma": 90.68}, "sites": [["La", "2i", 0.2257, 0.2451, 0.0062], ["La", "2i", 0.2286, 0.6304, 0.6747], ["La", "2i", 0.268, 0.1387, 0.6471], ["B", "2i", 0.3913, 0.5578, 0.1508], ["O", "2i", 0.2653, 0.6209, 0.0496], ["O", "2i", 0.2832, 0.4056, 0.1918], ["O", "2i", 0.3349, 0.3671, 0.8019], ["S", "2i", 0.2323, 0.6289, 0.4161], ["S", "2i", 0.254, 0.9378, 0.8621], ["S", "2i", 0.2528, 0.1154, 0.3939]], "relaxed_in": "r²SCAN", "starting_structure": "a guess, made by putting other elements into another crystal's structure, and relaxing or resizing it with learned potentials"}, "ground_state": {"method": "r²SCAN", "program": "dft", "energy_above_hull_meV_per_atom": 0, "band_gap_eV": 1.99, "magnetic_order": "none"}, "notes_on_the_results": {"notes": ["At their nearest, the two edges' k-points lie 0.27 Å⁻¹ apart.", "The gap with spin–orbit coupling is HSE06's, less the 0.01 eV that the coupling takes from the gap in r²SCAN on this structure."]}, "run_times": {"this_property": ["HSE06 single point with band energies (20 atoms, 24 k-points, bands at 2 k-points): 29 s on 16 vCPUs (AMD EPYC).", "r²SCAN+SOC single point with band energies (20 atoms, 24 k-points, with a search for the band edges over many further k-points): 29 s on 16 vCPUs (AMD EPYC).", "Together these used 15 vCPU-minutes.", "Of these, the runs added for a study of the band edges with spin–orbit coupling (methods run: r²SCAN+SOC) used 7.7 vCPU-minutes.", "A calculation may also rest on runs that weren't added for it."]}}